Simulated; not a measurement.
{"series": "The size of Ta on a site of Hf in crystals with a gap, at the charge +1", "what_changes": "the host", "about": "These values are gathered from the members' own records, and the series may have further members that aren't given here. A pair of members is compared in the methods that have both. The methods disagree on it if two put it in opposite orders, each by more than any stated margin, and it's otherwise too close to tell if one is within that margin. Signs are counted likewise. A percentage is null where the mean size is within the margin. Agreement between methods doesn't show that they're right.", "quantities": [{"quantity": "the relaxation volume with the Fermi level tied to the conduction band's edge, in Å³", "methods_and_checks": ["Plane-wave PAW DFT, from supercells' stresses, with each method on its own lattice. Against measurements, and as a share of their mean size, HSE06 missed the volumes of 12 dopants in Si, Ge, GaAs and diamond by 20% on average, the pressure shifts of 16 levels in Si, Ge, GaAs and InP by 19%, and the traceless dipoles of 6 defects in Si and diamond by 26%, with every clear sign right. Most of those levels' shifts are largely the band's own. No other host was checked, and so no oxide or nitride."], "members": [{"member": "monoclinic HfO2", "HSE06": -3.7, "DD-r²SCAN": -3.2, "r²SCAN": -3.2}, {"member": "polar Hf0.5Zr0.5O2 with its cations ordered", "HSE06": -1.6, "DD-r²SCAN": -1.4, "r²SCAN": -1.2}, {"member": "polar orthorhombic HfO2", "HSE06": -2.0, "DD-r²SCAN": -1.8, "r²SCAN": -1.5}], "agreement": {"margin": 0.7, "all methods": {"on_each_member's_sign": {"agree": 3, "disagree": 0}, "on_each_pair's_order": {"agree": 2, "disagree": 0, "too_close_to_tell": 1}}, "DD-r²SCAN against HSE06": {"on_each_member's_sign": {"agree": 3, "disagree": 0}, "on_each_pair's_order": {"agree": 2, "disagree": 0, "too_close_to_tell": 1}, "mean_difference": 0.3, "mean_absolute_difference_as_percent_of_the_mean_size": 12.3, "mean_absolute_difference_in_changes_between_members_as_percent_of_their_mean_size": 14.3}, "r²SCAN against HSE06": {"on_each_member's_sign": {"agree": 3, "disagree": 0}, "on_each_pair's_order": {"agree": 2, "disagree": 0, "too_close_to_tell": 1}, "mean_difference": 0.467, "mean_absolute_difference_as_percent_of_the_mean_size": 19.2, "mean_absolute_difference_in_changes_between_members_as_percent_of_their_mean_size": 4.8}}}]}